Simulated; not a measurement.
{"title": "Diffusion of W through hexagonal MoC, as an interstitial", "series": ["Guests in hexagonal MoC, between the sites", "W in conducting carbides, between the sites"], "method": "Plane-wave PAW DFT in our DFT code, in a neutral periodic cell of the ideal crystal, of fixed size, at 0 K, with no zero-point energy or spin–orbit coupling. The learned potentials PET-MAD-S 1.6 and PET-OMat-S 1.0 proposed starting structures, and give none of the values. r²SCAN relaxed them with quicker settings: a 2×2×2 k-mesh, a smearing of 0.2 eV, coarser grids, larger cores for a host's late metals, and plane waves that fade out around 390 eV. r²SCAN's energies are single points at those structures, on a 6×6×6 mesh (interpolated from a coarser one) with that cutoff at 450 eV and a search for lower electronic and magnetic states, and are extrapolated from a smearing of 0.1 eV to none. PBEsol, RPBE and optB86b-vdW gave single points on the coarse mesh, with spin only where r²SCAN has moments and with those structures stretched to each one's own lattice, and take r²SCAN's correction for the mesh.", "search": "As the barrier was high, each potential led a search of its own. In the one that is kept, the potential found 47 forms and tried 255 paths between them. Over both, r²SCAN made 106 relaxations, screened the saddles that could matter by single points, and made 90 climbing-image elastic bands, from bent starts. No saddle's vibrations were calculated. The search lets the guest push out a host atom that stays near, but adds no other defect to the ideal crystal. This is diffusion through the perfect lattice, while in a real film grain boundaries are often much faster.", "definitions": "The migration barrier is the highest saddle of the lowest path found on which the guest can travel without end, over the defect's lowest form. The highest saddle over the guest's own element is the solution energy plus the barrier. The guest comes from body-centred cubic W. The host's formation energy takes its carbon from diamond. A relaxation volume is by how much the defect would swell the crystal at a fixed shape (which the bulk modulus also assumes), and directions are on the conventional cell's three axes.", "known_errors": "Interstitials' barriers in compounds haven't been checked against measurements. In tests, a final mesh 1.6 times as dense moved 9 barriers by 0.01 eV on average (0.4% of their size, and 0.03 eV at most), and 21 vacancies' formation energies by 0.03 eV on average (1.4% of their size, and 0.13 eV at most). Cells of twice the size moved 14 barriers by 0.09 eV on average (3.0% of their size, and 0.39 eV at most), and 12 vacancies' formation energies by 0.07 eV on average (2.3% of their size, and 0.29 eV at most). VASP in our DFT code's place moved 7 barriers by 0.01 eV on average (0.3% of their size, and 0.02 eV at most), and 4 vacancies' formation energies by 0.01 eV on average (0.3% of their size, and 0.02 eV at most). The search can miss a lower path or form. Of 53 routes that a test searched again, twice as hard and with other potentials, 4 ended with a saddle or a resting form over 0.1 eV lower, and 2 with one that much higher, by up to 23% of the barrier. ", "host": {"name": "hexagonal MoC", "structure": "WC type", "space_group": "P-6m2 (187)", "r²SCAN lattice constants, Å": [2.912, 2.912, 2.817], "r²SCAN bulk modulus, GPa": 365, "supercell": "128 sites, at least 11.27 Å from their images", "formation energy, eV per atom": {"r²SCAN": -0.21, "PBEsol": -0.23, "RPBE": -0.18, "optB86b-vdW": -0.23}, "r²SCAN mean Bader charges, e": {"Mo": 1.34, "C": -1.34}, "r²SCAN chemical potentials, in eV from the pure elements'": {"Mo-rich": {"Mo": 0.0, "C": -0.43}, "C-rich": {"Mo": -0.43, "C": 0.0}}}, "values": {"migration barrier, eV": {"r²SCAN": 3.58, "PBEsol": 3.99, "RPBE": 3.55, "optB86b-vdW": 3.67}, "solution energy, eV": {"r²SCAN": 9.05, "PBEsol": 8.81, "RPBE": 8.68, "optB86b-vdW": 8.81}, "highest saddle over the guest's own element, eV": {"r²SCAN": 12.64, "PBEsol": 12.8, "RPBE": 12.23, "optB86b-vdW": 12.47}, "directions": "That barrier is for travel in all three dimensions.", "with the guest never resting on a host atom's site": {"lowest such form over the lowest of all, eV": {"r²SCAN": 0.66, "PBEsol": 0.68, "RPBE": 0.67, "optB86b-vdW": 0.65}, "migration barrier from that form, eV": {"r²SCAN": 2.93, "PBEsol": 3.32, "RPBE": 2.93, "optB86b-vdW": 3.02}}, "agreement": "r²SCAN, PBEsol, RPBE and optB86b-vdW put the migration barrier from 3.55 to 3.99 eV, a spread of 12% of r²SCAN's value."}, "rates": {"about": "Each is log₁₀ of a rate in s⁻¹, as ν exp(−E/kT) with that functional's energy. ν is 4.7 THz, the frequency in a sine-shaped well of the limiting hop's r²SCAN height, length and mass. That leaves out the entropy and the number of equivalent hops, which can add two or more decades, and an error of 0.1 eV is 0.75 decades at 400 °C.", "one interstitial's passages over the highest saddle": {"100 °C": {"r²SCAN": -35.7, "PBEsol": -41.3, "RPBE": -35.3, "optB86b-vdW": -36.9}, "400 °C": {"r²SCAN": -14.2, "PBEsol": -17.2, "RPBE": -13.9, "optB86b-vdW": -14.8}, "800 °C": {"r²SCAN": -4.2, "PBEsol": -6.1, "RPBE": -4.0, "optB86b-vdW": -4.6}}}, "the lowest form, in r²SCAN": {"form": "The guest is on a site of Mo, 0.01 Å from its centre. Empty or shared site: C (3.7 Å from the guest). An atom of Mo (2.9 Å from the guest) lies off the sites, 2.23 Å from an atom of C. An atom of C (4.6 Å from the guest) lies off the sites, 1.59 Å from an atom of C.", "guest's nearest atoms' distances, Å": {"C": [2.17, 2.17, 2.21, 2.22, 2.22, 2.22]}, "guest's Bader charge, e": 1.5, "guest's Bader volume, Å³": 11.5, "guest's moment, μB": 0.0, "relaxation volume, Å³": 19.3, "atoms around the guest (x y z from it, Å)": "C 1.44 -0.82 -1.40; C 1.43 -0.82 1.42; C -1.44 -0.87 -1.43; C 0.04 1.69 -1.43; C 0.03 1.70 1.42; C -1.46 -0.87 1.42; Mo 0.00 0.01 -2.82; Mo 0.00 0.00 2.84; Mo -2.15 1.25 1.42; Mo 1.44 -2.50 0.01; Mo 2.90 0.02 0.01; Mo -1.46 -2.55 0.00; Mo 1.48 2.55 0.00; Mo -1.29 2.71 -0.19; Mo -3.02 -0.21 -0.14"}, "the highest saddle, in r²SCAN": {"on a hop in which": "an atom of C moves 1.78 Å, an atom of Mo moves 1.62 Å and the guest moves 1.55 Å", "guest's nearest atoms' distances, Å": {"C": [1.89, 2.12, 2.19], "Mo": [2.23, 2.27]}, "guest's Bader charge, e": 1.08, "guest's Bader volume, Å³": 11.3, "guest's moment, μB": 0.0, "relaxation volume, Å³": 25.6, "atoms around the guest (x y z from it, Å)": "C -0.91 0.95 1.35; C -0.65 0.91 -1.79; C 0.79 -1.77 1.03; Mo -0.99 -1.88 -0.68; Mo 1.05 1.95 -0.48; Mo 2.38 -0.89 -0.39; C 2.25 0.81 1.04; C 0.86 -1.72 -1.81; Mo -0.72 -0.93 2.48; Mo -2.17 1.68 -0.35; Mo 0.76 1.66 2.46; C 2.32 0.83 -1.84; C -2.23 -1.83 1.08; Mo -0.66 -0.84 -3.20; Mo 2.23 -0.88 2.44"}, "path": {"about": "Energies here are r²SCAN's with the quicker settings, over form A, which is the lowest with the final ones. These hops can be repeated without end, and each round advances the guest by 2.52 Å along [1 2 0] on average.", "forms": {"A": {"energy, eV": 0.0, "form": "The guest is on a site of Mo, 0.01 Å from its centre. Empty or shared site: C (3.7 Å from the guest). An atom of Mo (2.9 Å from the guest) lies off the sites, 2.23 Å from an atom of C. An atom of C (4.6 Å from the guest) lies off the sites, 1.59 Å from an atom of C."}, "B": {"energy, eV": 2.39, "form": "The guest is on a site of Mo, 0.14 Å from its centre. An atom of Mo (2.6 Å from the guest) lies off the sites, 1.8 Å from an atom of C."}, "C": {"energy, eV": 0.27, "form": "The guest is on a site of Mo, 0.32 Å from its centre. Empty or shared site: C (2.5 Å from the guest). An atom of C (2.3 Å from the guest) lies off the sites, 1.59 Å from an atom of C. An atom of Mo (2.4 Å from the guest) lies off the sites, 2.23 Å from an atom of C."}, "D": {"energy, eV": 2.97, "form": "The guest lies off the sites, 1.22 Å from the nearest."}, "E": {"energy, eV": 2.42, "form": "The guest is on a site of Mo, 0.18 Å from its centre. An atom of Mo (2.5 Å from the guest) lies off the sites, 1.81 Å from an atom of C."}, "F": {"energy, eV": 0.21, "form": "The guest is on a site of Mo, 0.29 Å from its centre. Empty or shared site: C (2.5 Å from the guest). An atom of Mo (2.3 Å from the guest) lies off the sites, 2.23 Å from an atom of C. An atom of C (3.9 Å from the guest) lies off the sites, 1.59 Å from an atom of C."}}, "hops": [{"from": "A", "to": "B", "in which": "an atom of C moves 1.64 Å", "top, eV": 2.43}, {"from": "B", "to": "A", "in which": "an atom of C moves 1.64 Å", "top, eV": 2.43}, {"from": "A", "to": "C", "in which": "an atom of C moves 1.69 Å, an atom of C moves 1.67 Å and an atom of Mo moves 1.36 Å", "top, eV": 3.0}, {"from": "C", "to": "D", "in which": "an atom of C moves 1.78 Å, an atom of Mo moves 1.62 Å and the guest moves 1.55 Å", "top, eV": 3.62}, {"from": "D", "to": "C", "in which": "an atom of C moves 1.78 Å, an atom of Mo moves 1.62 Å and the guest moves 1.55 Å", "top, eV": 3.62}, {"from": "C", "to": "E", "in which": "an atom of C moves 1.59 Å", "top, eV": 2.46}, {"from": "E", "to": "F", "in which": "an atom of C moves 1.67 Å", "top, eV": 2.54}, {"from": "F", "to": "F", "in which": "an atom of Mo moves 1.55 Å", "top, eV": 1.56}, {"from": "F", "to": "E", "in which": "an atom of C moves 1.67 Å", "top, eV": 2.54}, {"from": "E", "to": "C", "in which": "an atom of C moves 1.59 Å", "top, eV": 2.46}, {"from": "C", "to": "A", "in which": "an atom of C moves 1.69 Å, an atom of C moves 1.67 Å and an atom of Mo moves 1.36 Å", "top, eV": 3.0}]}, "run_times": ["r²SCAN relaxation of the perfect supercell, in our DFT code (128 atoms): 54 s on 16 vCPUs (AMD EPYC).", "r²SCAN single points at the full cutoff, on the fine mesh with a search for lower electronic states, and on the coarse mesh, in our DFT code (128 atoms): 450 s on 16 vCPUs (AMD EPYC).", "single points in PBEsol, RPBE, optB86b-vdW, in our DFT code (128 atoms): 96 s on 8 vCPUs (AMD EPYC).", "relaxations of a reference crystal or molecule in each functional, in our DFT code, 8 runs (1 to 8 atoms): 5 to 15 s each on 8 vCPUs (AMD EPYC).", "a search for forms and paths with the learned potential PET-OMat-S 1.0, which only proposes structures, 2 runs (129 atoms): 2,855 to 3,684 s each on 8 vCPUs (AMD EPYC).", "a stretch of the search for the lowest path, which is many r²SCAN relaxations and elastic bands, in our DFT code, 14 runs (129 atoms): 72 to 7,082 s each on 16 vCPUs (AMD EPYC, Intel Xeon).", "a search for forms and paths with the learned potential PET-MAD-S 1.6, which only proposes structures (129 atoms): 6,327 s on 8 vCPUs (AMD EPYC).", "a stretch of the search for the lowest path, which is many r²SCAN relaxations and elastic bands, in our DFT code (129 atoms): 1,898 s on one H100.", "r²SCAN single points at the full cutoff, on the fine mesh with a search for lower electronic states, and on the coarse mesh, in our DFT code, 4 runs (129 atoms): 30 to 39 s each on one H100.", "single points in PBEsol, RPBE, optB86b-vdW, in our DFT code (129 atoms): 22 s on one H100.", "single points in HSE06, in our DFT code (129 atoms): 45 s on one H100."]}